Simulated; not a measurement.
{"formula": "KCmO2", "space_group": "R-3m", "property": "altermagnetism and spin splitting", "method": {"name": "r²SCAN", "program": "dft", "known_error": "Its classing of a given order agreed with a second analysis for all 137 antiferromagnets in our tests, so it is as sure as the calculated order and structure."}, "notes": ["These values belong to the calculated collinear order, which may well not be the real one, and another order would have others.", "The values leave out spin–orbit coupling.", "The remaining notes are on the crystal's structure and ground state.", "Nearly all the compounds of Cm from which the hull is built are copies of like elements' compounds, so a missing competing phase is likelier than usual.", "A non-collinear magnetic order, of which none was calculated, may be lower.", "The gap in r²SCAN is typically 20 to 30% too narrow, by our tests.", "With spin–orbit coupling a gap in r²SCAN is usually too narrow, so it needn't be nearer the real one than the gap without.", "r²SCAN can choose the wrong magnetic order, or give one to a crystal that really has none."], "structure": {"cell": {"a": 3.579, "c": 18.706}, "sites": [["K", "3a", 0, 0, 0], ["Cm", "3b", 0, 0, 0.5], ["O", "6c", 0, 0, 0.2308]], "relaxed_in": "r²SCAN", "starting_structure": "a guess, made by putting other elements into another crystal's structure, with its cell estimated from like compounds, by learned potentials and a fit to DFT's volumes"}, "values": {"is_altermagnet": false, "largest_spin_moment_within_a_sphere_μB": 6.4}, "ground_state": {"method": "r²SCAN", "program": "dft", "energy_above_hull_meV_per_atom": 0, "magnetic_order": "antiferromagnetic"}, "notes_on_the_results": {"notes": ["In the calculated order, spins are opposed in 2/3 of the Cm–Cm pairs at 3.58 Å. The real crystal's pattern can be another.", "It isn't an altermagnet, since a translation takes one spin's atoms to the other's, which makes the two spins' bands the same at every k-point. None of the orders that were searched is one."]}}